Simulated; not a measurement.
{"formula": "LaAgTeSe", "space_group": "P2_1/c", "property": "infrared spectrum", "method": {"name": "r²SCAN+rVV10, from the harmonic vibrations at Γ and the Born charges, with the response to a field in r²SCAN", "program": "dft", "known_error": "In our tests of r²SCAN on 200 measured infrared and Raman lines of 41 crystals, half of the frequencies were within 1.6% and nine in ten within 7%, soft ones worst, but no intensity was compared with a measurement."}, "notes": ["By symmetry, the optical modes are 12Ag + 12Bg, seen in Raman spectra alone; and 11Au + 10Bu, seen in infrared spectra alone.", "Only a few kinds of bond are examined in naming a mode's motion, so it may also stretch others.", "The lines are at their harmonic, transverse frequencies. Stability away from Γ wasn't calculated. Intensities are areas, averaged over directions and for a mole of the formula as it's written. A relative one has the largest as 100, and is null where symmetry forbids the line. Brackets give the direction of the field that is absorbed. Only the main shares of the kinetic energy are given.", "The values leave out spin–orbit coupling.", "The remaining notes are on the crystal's structure and ground state.", "r²SCAN+rVV10 puts Cu's and Ag's filled d levels too high, so such a compound's gap is typically 0.6 to 1.1 eV too narrow, and can close.", "With spin–orbit coupling a gap in r²SCAN+rVV10 is usually too narrow, so it needn't be nearer the real one than the gap without."], "structure": {"cell": {"a": 6.791, "b": 7.99, "c": 7.862, "beta": 95.3}, "sites": [["Ag", "4e", 0.0506, 0.1728, 0.0324], ["La", "4e", 0.3396, 0.5331, 0.2164], ["Te", "4e", 0.1354, 0.5909, 0.7872], ["Se", "4e", 0.4269, 0.2273, 0.9965]], "relaxed_in": "r²SCAN+rVV10", "starting_structure": "a guess, made by putting other elements into another crystal's structure, and relaxing or resizing it with learned potentials"}, "values": {"infrared_active_lines": 21, "strongest_line_cm-1": 141, "its_intensity_km_per_mol": 200, "total_intensity_km_per_mol": 921, "highest_polar_longitudinal_frequency_cm-1": 189, "lines": [{"frequency_cm-1": 44, "symmetry": "Au (∥ b)", "relative_intensity": 0, "raman_active": false, "kinetic_energy": "Ag 59%, Te 27%"}, {"frequency_cm-1": 48, "symmetry": "Ag", "relative_intensity": null, "raman_active": true, "kinetic_energy": "Ag 60%, Te 29%"}, {"frequency_cm-1": 52, "symmetry": "Bu (⊥ b)", "relative_intensity": 5, "raman_active": false, "kinetic_energy": "Ag 78%, Te 17%"}, {"frequency_cm-1": 56, "symmetry": "Bg", "relative_intensity": null, "raman_active": true, "kinetic_energy": "Ag 69%, Te 26%"}, {"frequency_cm-1": 57, "symmetry": "Bu (⊥ b)", "relative_intensity": 11, "raman_active": false, "kinetic_energy": "La 35%, Ag 33%, Te 17%"}, {"frequency_cm-1": 58, "symmetry": "Bg", "relative_intensity": null, "raman_active": true, "kinetic_energy": "La 38%, Te 30%, Ag 25%"}, {"frequency_cm-1": 62, "symmetry": "Ag", "relative_intensity": null, "raman_active": true, "kinetic_energy": "Ag 49%, Te 38%"}, {"frequency_cm-1": 63, "symmetry": "Au (∥ b)", "relative_intensity": 3, "raman_active": false, "kinetic_energy": "Ag 56%, Te 34%"}, {"frequency_cm-1": 67, "symmetry": "Au (∥ b)", "relative_intensity": 0, "raman_active": false, "kinetic_energy": "La 40%, Ag 37%"}, {"frequency_cm-1": 74, "symmetry": "Ag", "relative_intensity": null, "raman_active": true, "kinetic_energy": "Ag 34%, Te 33%, La 21%"}, {"frequency_cm-1": 76, "symmetry": "Au (∥ b)", "relative_intensity": 1, "raman_active": false, "kinetic_energy": "La 78%"}, {"frequency_cm-1": 76, "symmetry": "Ag", "relative_intensity": null, "raman_active": true, "kinetic_energy": "La 67%"}, {"frequency_cm-1": 76, "symmetry": "Bg", "relative_intensity": null, "raman_active": true, "kinetic_energy": "La 45%, Ag 38%"}, {"frequency_cm-1": 81, "symmetry": "Ag", "relative_intensity": null, "raman_active": true, "kinetic_energy": "La 53%, Ag 26%, Te 21%"}, {"frequency_cm-1": 81, "symmetry": "Bg", "relative_intensity": null, "raman_active": true, "kinetic_energy": "Ag 44%, Te 43%"}, {"frequency_cm-1": 84, "symmetry": "Bu (⊥ b)", "relative_intensity": 17, "raman_active": false, "kinetic_energy": "Ag 34%, La 33%, Te 31%"}, {"frequency_cm-1": 85, "symmetry": "Au (∥ b)", "relative_intensity": 2, "raman_active": false, "kinetic_energy": "La 76%"}, {"frequency_cm-1": 87, "symmetry": "Bg", "relative_intensity": null, "raman_active": true, "kinetic_energy": "La 76%"}, {"frequency_cm-1": 90, "symmetry": "Au (∥ b)", "relative_intensity": 17, "raman_active": false, "kinetic_energy": "Te 68%, La 18%"}, {"frequency_cm-1": 97, "symmetry": "Bu (⊥ b)", "relative_intensity": 68, "raman_active": false, "kinetic_energy": "Te 54%, La 36%"}, {"frequency_cm-1": 99, "symmetry": "Ag", "relative_intensity": null, "raman_active": true, "kinetic_energy": "Te 42%, La 33%, Ag 18%"}, {"frequency_cm-1": 102, "symmetry": "Ag", "relative_intensity": null, "raman_active": true, "kinetic_energy": "La 80%"}, {"frequency_cm-1": 107, "symmetry": "Bg", "relative_intensity": null, "raman_active": true, "kinetic_energy": "Te 53%, Ag 29%, La 18%"}, {"frequency_cm-1": 119, "symmetry": "Bu (⊥ b)", "relative_intensity": 19, "raman_active": false, "kinetic_energy": "Se 55%, Ag 22%, Te 21%"}, {"frequency_cm-1": 119, "symmetry": "Ag", "relative_intensity": null, "raman_active": true, "kinetic_energy": "Te 54%, Se 23%, Ag 16%", "motion": "stretches Ag–Te"}, {"frequency_cm-1": 123, "symmetry": "Bg", "relative_intensity": null, "raman_active": true, "kinetic_energy": "La 75%, Te 18%"}, {"frequency_cm-1": 126, "symmetry": "Bu (⊥ b)", "relative_intensity": 39, "raman_active": false, "kinetic_energy": "Se 42%, Te 33%, Ag 18%", "motion": "stretches Ag–Te"}, {"frequency_cm-1": 126, "symmetry": "Ag", "relative_intensity": null, "raman_active": true, "kinetic_energy": "Se 75%"}, {"frequency_cm-1": 131, "symmetry": "Au (∥ b)", "relative_intensity": 23, "raman_active": false, "kinetic_energy": "Te 62%, Ag 18%, Se 17%", "motion": "stretches Ag–Te"}, {"frequency_cm-1": 137, "symmetry": "Au (∥ b)", "relative_intensity": 66, "raman_active": false, "kinetic_energy": "Ag 29%, Se 29%, Te 25%", "motion": "stretches Ag–Te"}, {"frequency_cm-1": 138, "symmetry": "Bu (⊥ b)", "relative_intensity": 0, "raman_active": false, "kinetic_energy": "La 87%"}, {"frequency_cm-1": 140, "symmetry": "Bg", "relative_intensity": null, "raman_active": true, "kinetic_energy": "Te 68%", "motion": "stretches Ag–Te"}, {"frequency_cm-1": 141, "symmetry": "Bu (⊥ b)", "relative_intensity": 100, "raman_active": false, "kinetic_energy": "Se 53%, La 26%"}, {"frequency_cm-1": 144, "symmetry": "Bg", "relative_intensity": null, "raman_active": true, "kinetic_energy": "Se 43%, Ag 28%, Te 22%", "motion": "stretches Ag–Te"}, {"frequency_cm-1": 144, "symmetry": "Au (∥ b)", "relative_intensity": 45, "raman_active": false, "kinetic_energy": "Se 39%, Te 26%, Ag 21%", "motion": "stretches Ag–Te"}, {"frequency_cm-1": 148, "symmetry": "Ag", "relative_intensity": null, "raman_active": true, "kinetic_energy": "Se 41%, Ag 27%, Te 20%", "motion": "stretches Ag–Te"}, {"frequency_cm-1": 151, "symmetry": "Bu (⊥ b)", "relative_intensity": 5, "raman_active": false, "kinetic_energy": "Te 50%, Ag 28%, Se 15%", "motion": "stretches Ag–Te"}, {"frequency_cm-1": 154, "symmetry": "Bg", "relative_intensity": null, "raman_active": true, "kinetic_energy": "Se 80%"}, {"frequency_cm-1": 155, "symmetry": "Ag", "relative_intensity": null, "raman_active": true, "kinetic_energy": "Se 49%, Ag 24%, Te 20%", "motion": "stretches Ag–Te"}, {"frequency_cm-1": 163, "symmetry": "Au (∥ b)", "relative_intensity": 5, "raman_active": false, "kinetic_energy": "Se 92%"}, {"frequency_cm-1": 163, "symmetry": "Bg", "relative_intensity": null, "raman_active": true, "kinetic_energy": "Se 46%, Te 28%, Ag 22%", "motion": "stretches Ag–Te"}, {"frequency_cm-1": 173, "symmetry": "Bg", "relative_intensity": null, "raman_active": true, "kinetic_energy": "Se 80%, Ag 15%", "motion": "stretches Ag–Se"}, {"frequency_cm-1": 174, "symmetry": "Ag", "relative_intensity": null, "raman_active": true, "kinetic_energy": "Se 63%, Ag 20%", "motion": "stretches Ag–Se"}, {"frequency_cm-1": 174, "symmetry": "Au (∥ b)", "relative_intensity": 3, "raman_active": false, "kinetic_energy": "Se 66%, Ag 22%", "motion": "stretches Ag–Se"}, {"frequency_cm-1": 175, "symmetry": "Bu (⊥ b)", "relative_intensity": 31, "raman_active": false, "kinetic_energy": "Se 74%, Ag 16%", "motion": "stretches Ag–Se"}]}, "ground_state": {"method": "r²SCAN+rVV10", "program": "dft", "energy_above_hull_meV_per_atom": 0, "magnetic_order": "none"}, "notes_on_the_results": {"notes": ["The Born charges, as means over directions and each element's atoms, are 0.88 for Ag, 4.54 for La, −2.54 for Te and −2.88 for Se. A line's dipole needn't follow from the mean Born charges, since their principal values run from 0.66 to 1.20 for Ag, from −2.92 to −2.04 for Te and from −3.41 to −2.38 for Se."]}, "run_times": {"this_property": ["r²SCAN+rVV10 finite-difference Γ-point phonons with their ground state (16 atoms, 60 k-points): 6.1 min on 16 vCPUs (Intel Xeon).", "r²SCAN DFPT permittivity and Born charges with their ground state (16 atoms, 60 k-points, 252-point k-mesh for the density and further k-points of its own for the field's response): 8.3 min on 16 vCPUs (Intel Xeon).", "Together these used 3.9 vCPU-hours."]}}